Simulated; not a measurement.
{"formula": "W13Mn3", "space_group": "Amm2", "property": "orbital make-up of the electronic states", "method": {"name": "r²SCAN, with Löwdin's projections of the states", "program": "our DFT code", "known_error": "In our tests on 61 crystals, our DFT code and VASP agreed within 0.05 eV on a centre and 1 point on a share nine times in ten, but another choice of orbitals often changes a share by 10 to 60% of itself, and typically moves a centre by 0.1 eV, or by 0.3 for an early metal's d and 0.7 for a metal's p."}, "notes": ["Our DFT code projects the states on free atoms' orbitals, made orthogonal by Löwdin's method, and our own script averages over energy, so counts and shares are approximate.", "A shell's centre is the mean energy of the middle 80% of its filled states, over all its element's atoms, and its marks are the means around their 10% and 90% points. Its count includes its share of the bonds, so a formally empty shell has one too.", "Energies are from the Fermi level, and states are counted down to −12 eV, or −17 for W 5d. A shell may have gaps between its marks, so its centre is a mean and needn't be a level. Weight in a distant band can pull a mark far out, and the centre too.", "Densities of states are of both spins, and are converged to about 5%, except beside narrow peaks and in dips. Those at the Fermi level are averaged over about 0.1 eV, so beside a steep edge they take in its tail.", "The rest of the states lies in shells that aren't named, such as most elements' outer s, or in no orbital, as between the atoms. Most metals' empty p shells aren't projected on, so their neighbours' counts and shares take in part of that weight.", "These states are calculated without spin–orbit coupling, which would split W 5d.", "The remaining notes are on the crystal's structure and ground state.", "r²SCAN can give a metal moments that are too large, or that the real one lacks, and can choose the wrong order."], "values": {"filled_shells": {"W 5d": {"electrons_per_atom": 5.0, "centre_eV": -2.96, "lower_mark_eV": -5.2, "upper_mark_eV": -0.9}, "Mn 3d": {"electrons_per_atom": 5.7, "centre_eV": -2.32, "lower_mark_eV": -4.2, "upper_mark_eV": -0.6}}, "states_at_the_fermi_level_per_eV_per_atom": 0.47, "mean_states_per_eV_per_atom_in_ranges_from_the_fermi_level": {"−1.5 to 0 eV": 0.81, "−0.3 to 0 eV": 0.52, "0 to 0.3 eV": 0.52, "0 to 1.5 eV": 0.63}, "shares_at_the_fermi_level_percent": {"W 5d": 61, "Mn 3d": 21, "the rest": 18}, "states_at_the_fermi_level_per_eV_per_atom_of_its_element": {"W 5d": 0.35, "Mn 3d": 0.53}}, "structure": {"cell": {"a": 6.29, "b": 8.809, "c": 8.863}, "sites": [["W", "2a", 0, 0, -0.0044], ["W", "2a", 0, 0, 0.5], ["W", "2b", 0.5, 0, 0.4973], ["W", "4c", 0.2517, 0, 0.2448], ["W", "4d", 0, 0.2509, 0.2466], ["W", "4e", 0.5, 0.2533, 0.2476], ["W", "8f", 0.2501, 0.251, 0.496], ["Mn", "2b", 0.5, 0, -0.0054], ["Mn", "4c", 0.2482, 0, 0.7458]], "relaxed_in": "r²SCAN", "starting_structure": "a guess, made by putting other elements into a known structure and scaling its cell"}, "ground_state": {"method": "r²SCAN", "program": "our DFT code", "energy_above_hull_meV_per_atom": 113, "magnetic_order": "ferromagnetic"}, "notes_on_the_results": {"notes": ["Within 1.5 eV of the Fermi level the density of states, per eV and atom and averaged over about 0.1 eV, is highest (1.07) at the lower end of that range. Within 1.5 eV of the Fermi level it is lowest (0.47) at the Fermi level."]}, "run_times": {"this_property": ["Our DFT code, r²SCAN single point with density of states (16 atoms, 6×6×6 k-mesh, 11×11×11 k-mesh for the density of states, spin-polarised): 6.1 min on 16 vCPUs (Intel Xeon)."]}}